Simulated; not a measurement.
{"formula": "Fr3LuF6", "space_group": "I4/m", "property": "effective masses", "method": {"name": "r²SCAN without spin–orbit coupling or phonons, as the bare bands' conductivity masses, averaged over each edge's carriers at 300 K", "program": "The DFT code and BoltzTraP2 26.3.1"}, "notes": ["A carrier's mass is the harmonic mean over directions.", "The distance to the next band is the least at one k-point, among the states within 0.1 eV of the edge.", "Spin–orbit coupling on its heavy atoms can change the masses markedly.", "r²SCAN puts lutetium's filled 4f level too high, so it may form the valence top here or mix into it, where a real crystal's doesn't.", "Coordinates of k are in the reciprocal axes of the conventional cell.", "The remaining notes are on the crystal's structure and ground state.", "Rough estimates, from structures that learned potentials relaxed, put some other structures of this formula higher, and DFT didn't calculate them.", "Nearly all the compounds of Fr from which the hull is built are copies of like elements' compounds, so a missing competing phase is likelier than usual.", "r²SCAN puts Lu's filled 4f levels above fluorine's 2p band, so a fluoride's gap can be too narrow in r²SCAN. In our tests two Lu fluorides' gaps lay 1.2 to 1.3 eV under those with Y in place of Lu, against 0.2 to 0.3 in HSE06.", "The gap of a halide in r²SCAN is typically 25 to 35% too narrow, by our tests.", "With spin–orbit coupling a gap in r²SCAN is usually too narrow, so it needn't be nearer the real one than the gap without."], "caution": "Some of these results are doubtful; see the notes after them.", "values": {"electron_mass_mₑ": 0.41, "electron_masses_by_direction_mₑ": {"in the ab plane": 0.39, "along c": 0.45}, "electron_density_of_states_mass_mₑ": 0.4, "effective_density_of_conduction_states_at_300_K_per_cm3": 6.4e+18, "conduction_bottom_at": "Γ", "distance_to_the_next_conduction_band_eV": 1.63, "hole_mass_mₑ": 20, "hole_masses_by_direction_mₑ": {"in the ab plane": 22, "along c": 17}, "hole_density_of_states_mass_mₑ": 44, "effective_density_of_valence_states_at_300_K_per_cm3": 7.4e+21, "valence_top_at": "zone-boundary point k = (0.5, 0.5, 0)", "distance_to_the_next_valence_band_eV": 0.0}, "structure": {"cell": {"a": 6.91, "c": 10.197}, "sites": [["Fr", "2a", 0, 0, 0], ["Fr", "4d", 0, 0.5, 0.25], ["Lu", "2b", 0, 0, 0.5], ["F", "4e", 0, 0, 0.2899], ["F", "8h", 0.2208, 0.3679, 0]], "relaxed_in": "r²SCAN", "starting_structure": "a guess, made by putting other elements into another crystal's structure, with its cell estimated from like compounds, by learned potentials and a fit to DFT's volumes"}, "ground_state": {"method": "r²SCAN", "program": "dft", "energy_above_hull_meV_per_atom": 0, "magnetic_order": "none"}, "notes_on_the_results": {"on_the_method": {"known_error": "We have no test on bands as narrow as its holes', whose masses depend strongly on the functional, and whose real carriers often hop as small polarons, while in our tests the electrons' masses of 12 semiconductors were 8% off HSE06's."}}, "run_times": {"this_property": ["r²SCAN single point with band energies, 3 runs (10 atoms, 4×4×4 k-mesh): from 18 s (bands at 34 k-points) to 23 s (bands at 29 k-points) on 4 vCPUs, summing to 62 s.", "r²SCAN single point with band energies, 3 runs (10 atoms, 4×4×4 k-mesh): from 18 s (bands at 320 k-points) to 21 s (bands at 229 k-points) on 16 vCPUs (AMD EPYC), summing to 57 s.", "BoltzTraP2, band interpolation and Boltzmann transport (10 atoms, 8 bands, 320 irreducible k-points): 12 s on 4 vCPUs (AMD EPYC).", "Together these used 20 vCPU-minutes."]}}